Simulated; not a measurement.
{"formula": "LaTe2O5Br", "space_group": "I4/mmm", "property": "orbital make-up of the electronic states", "method": {"name": "r²SCAN+rVV10, with Löwdin's projections of the states", "program": "our DFT code", "known_error": "In our tests on 61 crystals, our DFT code and VASP agreed within 0.05 eV on a centre and 1 point on a share nine times in ten, but another choice of orbitals often changes a share by 10 to 60% of itself, and typically moves a centre by 0.1 eV, or by 0.3 for an early metal's d and 0.7 for a metal's p."}, "notes": ["Our DFT code projects the states on free atoms' orbitals, made orthogonal by Löwdin's method, and our own script averages over energy, so counts and shares are approximate.", "A shell's centre is the mean energy of the middle 80% of its filled states, over all its element's atoms, and its marks are the means around their 10% and 90% points. Its count includes its share of the bonds, so a formally empty shell has one too.", "What a shell has below the lowest energy that is counted, as in the 2s bands of N, O and F, is left out, so its count can be short.", "Energies are from the valence-band top, and states are counted down to −12 eV, or −17 for Te 5s. A shell may have gaps between its marks, so its centre is a mean and needn't be a level. Weight in a distant band can pull a mark far out, and the centre too.", "The shares of the highest filled and the lowest empty state are means over any states that are degenerate with them. Those within 0.3 eV can differ, since a flatter band nearby can outweigh that state.", "The rest of the states lies in shells that aren't named, such as most elements' outer s, or in no orbital, as between the atoms. Most metals' empty p shells aren't projected on, so their neighbours' counts and shares take in part of that weight.", "The d shell of La is wide enough to take in part of the neighbours' states, so its weight in the filled states can be too high.", "The f shell of La is empty in the free atom, so its count is mixed in from other states, and its weight in the filled states depends much on the projection.", "These states are calculated without spin–orbit coupling, which would split Br 4p and Te 5p.", "The remaining notes are on the crystal's structure and ground state.", "The gap in r²SCAN+rVV10 is typically 20 to 30% too narrow, by our tests.", "With spin–orbit coupling a gap in r²SCAN+rVV10 is usually too narrow, so it needn't be nearer the real one than the gap without."], "structure": {"cell": {"a": 5.41, "c": 18.798}, "sites": [["La", "4d", 0, 0.5, 0.25], ["Te", "4e", 0, 0, 0.1039], ["Te", "4e", 0, 0, 0.3738], ["Br", "4c", 0, 0.5, 0], ["O", "4e", 0, 0, 0.2711], ["O", "16m", 0.2328, 0.2328, 0.1549]], "relaxed_in": "r²SCAN+rVV10", "starting_structure": "a guess, made by putting other elements into another crystal's structure, and relaxing or resizing it with learned potentials"}, "values": {"filled_shells": {"La 5d": {"electrons_per_atom": 1.1, "centre_eV": -3.33, "lower_mark_eV": -5.9, "upper_mark_eV": -1.6}, "La 4f": {"electrons_per_atom": 0.2, "centre_eV": -2.3, "lower_mark_eV": -5.1, "upper_mark_eV": -1.0}, "Te 5s": {"electrons_per_atom": 1.5, "centre_eV": -8.84, "lower_mark_eV": -12.0, "upper_mark_eV": -1.2}, "Te 5p": {"electrons_per_atom": 1.9, "centre_eV": -4.76, "lower_mark_eV": -7.1, "upper_mark_eV": -1.5}, "Br 4p": {"electrons_per_atom": 5.6, "centre_eV": -1.02, "lower_mark_eV": -2.9, "upper_mark_eV": -0.2}, "O 2p": {"electrons_per_atom": 4.9, "centre_eV": -3.17, "lower_mark_eV": -6.7, "upper_mark_eV": -1.2}}, "shares_within_0.3_eV_of_the_valence_band_top_percent": {"Br 4p": 64, "O 2p": 22, "Te 5s": 9, "Te 5p": 4, "the rest": 1}, "shares_within_0.3_eV_of_the_conduction_band_bottom_percent": {"Te 5p": 59, "O 2p": 14, "Te 5s": 5, "Br 4p": 3, "La 5d": 2, "La 4f": 1, "the rest": 15}, "shares_of_the_highest_filled_state_percent": {"Br 4p": 98, "O 2p": 1}, "shares_of_the_lowest_empty_state_percent": {"Te 5p": 61, "O 2p": 11, "Br 4p": 4, "Te 5s": 4, "La 5d": 3, "La 4f": 1, "the rest": 17}}, "ground_state": {"method": "r²SCAN+rVV10", "program": "our DFT code", "energy_above_hull_meV_per_atom": 0, "magnetic_order": "none"}, "run_times": {"this_property": ["Our DFT code, r²SCAN+rVV10 single point with density of states (18 atoms, 5×5×5 k-mesh, 11×11×11 k-mesh for the density of states): 17 s on 16 vCPUs (AMD EPYC)."]}}